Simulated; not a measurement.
{"material": "Fm-3m TaC(100) on Pbca HfO₂(010)", "family": "metals on semiconductors and insulators", "design": {"substrate": "HfO2 Pbca", "film": "TaC", "fit": 1}, "method": "One abrupt interface between two stoichiometric slabs in vacuum, at 0 K, with the film strained to the substrate. Indices are on the axes of each space group's standard setting. Each crystal was relaxed beforehand in r²SCAN+rVV10 in VASP. The learned potential PET-MAD ranked its faces and endings, and with D3 chose the arrangement, and but for magnetic metals and some other magnets set the film's thinning and inner displacements and each slab's far face, which DFT holds as they are. r²SCAN+rVV10 in our DFT code (PAW, 480 eV, dipole correction) relaxed up to 6 Å on each side of the interface, and the same atoms of each slab alone, for up to three pairs of endings. The values are those of the pair with the highest work of separation less the cost of its two cuts, which is the potential's less what the bare slabs gain in DFT. Band edges are those of the unstrained bulk crystals in HSE06, plus any spin–orbit shift from r²SCAN in VASP, lined up by the atoms' potentials in each slab's middle, and followed to the interface along any field there.", "check_against_measurements": {"summary": "The barriers were compared with published measurements on 249 pairs, whatever face was measured and with a pair's two barriers related by its measured gap, and were 0.45 eV off for electrons and 0.53 for holes (root mean square), with the largest misses on wide gaps. Their differences between two substrates under one metal beat predicting none, though for electrons only narrowly without the gaps of over 5 eV, but those between two metals on one substrate didn't: they were 0.44 eV off against 0.38, though 70% of those measured at 0.2 eV or more had the right sign. The works were compared with those of 62 pairs, mostly from liquid drops on ceramics or glass and then raised by 28% (the median by which the solid metals' calculated surface energies exceed their liquids' measured surface tensions), and were 0.76 J/m² too high on average, most of all on nitrides, SiC and diamond, and their differences were worse than predicting none (1.04 against 0.54 J/m²). The dipole is unchecked. Where two metals' barriers were calculated to differ by 0.65 eV or more, the measured difference was typically a third of that, so a ranking of metals is the calculation's, and may not hold in real contacts. The 25 electron barriers that were calculated at 0.6 eV or less, with 1.5 eV or more for holes, were 0.5 eV too low on average. About a fifth of the library was added after this comparison: most of its magnets, ordered alloys and semimetals, every crystal of over 24 atoms, and those with Pr, Nd or a noble gas. Eleven electron barriers with those metals, seven of them Cr's, were then 0.77 eV off, or 0.43 without Cr on BN, which was 2.2 eV too low. Three more were stopped unfinished.", "properties": {"electron barrier": {"bar": "missed, with an error in a change of substrate of 0.63 eV, against a bar of 0.40 and 1.31 for predicting no change", "least_change_taken_as_resolved": "0.65 eV"}, "hole barrier": {"bar": "missed, with an error in a change of substrate of 0.80 eV, against a bar of 0.40 and 1.71 for predicting no change", "least_change_taken_as_resolved": "0.8 eV"}}, "failed": {"a barrier's change between two metals on one substrate": "an error of 0.44 eV, against a bar of 0.40 and 0.38 for predicting no change", "work of separation": "an error in a change of 1.04 J/m², against a bar of 0.45 and 0.54 for predicting no change"}}, "warnings": ["Nothing tests how far the two crystals would react in time, or whether this interface could be grown. Other faces, endings or oxygen contents can give very different values."], "caution": "Some of these results are doubtful; see the notes after them.", "substrate": {"formula": "HfO2", "space_group": "Pbca", "lattice_lengths_A": [5.037, 9.968, 5.214], "face": "(010)", "cells_in_the_ending": 1, "outer_planes_before_relaxing": "O₂, Hf₂ at 0.9 Å, O₂ at 1.8 Å, O₂ at 2.3 Å", "on_the_relaxed_bare_face": "each element's outermost atom lies at a depth of 0.0 Å for O and 1.0 Å for Hf", "hse06_gap_eV": 6.01, "r2scan_rvv10_gap_without_spin_orbit_coupling_eV": 4.88, "spin_orbit_coupling_included": true, "bare_ionisation_energy_eV": 8.65, "bare_electron_affinity_eV": 2.64}, "film": {"formula": "TaC", "space_group": "Fm-3m", "lattice_lengths_A": [4.455, 4.455, 4.455], "face": "(100)", "cells_in_the_ending": 1, "outer_planes_before_relaxing": "TaC, TaC at 2.2 Å", "on_the_relaxed_bare_face": "each element's outermost atom lies at a depth of 0.0 Å for C and 0.2 Å for Ta", "note": "The lattice lengths are the unstrained crystal's, and the bare levels the strained film's.", "bare_work_function_eV": 3.72}, "fit": "5 cells of TaC(100) on 2 of HfO₂(010), with [031] along [10-1], in 52.5 Å² and 156 atoms; the film is strained by +4.7% and +1.1% in the plane and −0.7% along its normal", "values": {"electron_barrier_eV": 2.59, "hole_barrier_eV": 3.42, "work_of_separation_J_per_m2": 1.89, "shortest_distance_across_A": 2.04, "interface_dipole_eV": -1.52}, "standard_errors": {}, "definitions": {"electron_barrier_eV": "The substrate's conduction edge less the Fermi level.", "hole_barrier_eV": "The Fermi level less the substrate's valence edge.", "work_of_separation_J_per_m2": "The energy to part the interface into two relaxed slabs, with the film still strained.", "shortest_distance_across_A": "The shortest distance between an atom of the substrate and one of the film.", "interface_dipole_eV": "How far joining raises the film's levels against the substrate's, from where a common vacuum level puts them."}, "search": ["the learned potential PET-MAD, with D3's dispersion, relaxed 32 placings, and has a work of separation of 1.79 J/m² for this one", "HfO₂ ends, before relaxing and in one cell of its face, in O₂, Hf₂ at 0.9 Å, O₂ at 1.8 Å, O₂ at 2.3 Å", "TaC ends, before relaxing and in one cell of its face, in TaC, TaC at 2.2 Å"], "other_endings": [], "bonding": "shortest distance across 2.04 Å (Ta–O, the film's atom first); contacts within 1.17 times their covalent radii and 0.7 Å of both atoms' shortest: Ta–O 7.6 per nm² at 2.04–2.11 Å, C–Hf 7.6 per nm² at 2.57–2.69 Å", "structure": {"cell_A": [[5.037, 5.214, 0.0], [-5.037, 5.214, 0.0], [0.0, 0.0, 46.08]], "symbols": "O O Hf Hf O O O O Hf Hf O O O O Hf Hf O O O O Hf Hf O O O O Hf Hf O O O O Hf Hf O O O O Hf Hf O O O O Hf Hf O O O O Hf Hf O O O O Hf Hf O O O O Hf Hf O O O O Hf Hf O O O O Hf Hf O O O O Hf Hf O O O O Hf Hf O O O O Hf Hf O O Ta C Ta C Ta C Ta C Ta C Ta C Ta C Ta C Ta C Ta C Ta C Ta C Ta C Ta C Ta C Ta C Ta C Ta C Ta C Ta C Ta C Ta C Ta C Ta C Ta C Ta C Ta C Ta C Ta C Ta C", "substrate_atoms": 96, "positions_from_the_learned_potential_A": [[-0.46, 9.62, 6.94], [2.06, 3.42, 6.94], [-1.35, 8.16, 7.95], [1.17, 4.88, 7.95], [-2.55, 6.41, 8.76], [-0.03, 1.41, 8.76], [2.56, 3.92, 9.37], [0.04, 9.11, 9.37], [1.27, 2.38, 10.21], [-1.25, 5.45, 10.21], [0.63, 0.66, 11.15], [-1.88, 7.16, 11.15], [3.17, 4.57, 11.96], [0.65, 3.25, 11.96], [-1.23, 8.0, 12.91], [1.29, 5.03, 12.91], [-0.01, 6.46, 13.82], [-2.53, 6.58, 13.82], [0.01, 3.97, 14.29], [2.53, 3.85, 14.29], [1.23, 2.42, 15.2], [-1.29, 5.4, 15.2], [-3.18, 5.86, 16.14], [-0.66, 7.18, 16.14], [4.37, 4.57, 16.96], [1.86, 3.25, 16.96], [-1.29, 8.0, 17.89], [1.23, 5.03, 17.89], [-2.51, 6.46, 18.8], [0.01, 1.36, 18.8], [2.51, 3.97, 19.27], [-0.01, 9.06, 19.27], [1.29, 2.42, 20.19], [-1.23, 5.4, 20.19], [0.57, 0.74, 21.21], [-1.93, 7.1, 21.22], [3.19, 4.47, 21.88], [0.58, 3.34, 21.88], [-1.1, 7.91, 22.92], [1.43, 5.03, 22.79], [0.51, 6.74, 23.73], [-2.1, 6.17, 23.8], [-0.11, 4.24, 24.22], [2.39, 3.49, 24.04], [1.11, 3.17, 25.47], [-1.72, 5.11, 25.38], [-3.39, 6.46, 26.05], [-0.08, 6.05, 26.09], [-0.46, 4.41, 6.94], [-2.98, 3.42, 6.94], [-1.35, 2.94, 7.95], [-3.86, 4.88, 7.95], [2.49, 6.41, 8.76], [-0.03, 6.62, 8.76], [-2.48, 3.92, 9.37], [0.04, 3.9, 9.37], [1.27, 7.59, 10.21], [3.79, 5.45, 10.21], [0.63, 5.87, 11.15], [3.15, 7.16, 11.15], [-1.86, 4.57, 11.96], [0.65, 8.46, 11.96], [-1.23, 2.79, 12.91], [-3.75, 5.03, 12.91], [-0.01, 1.24, 13.82], [2.51, 6.58, 13.82], [0.01, 9.19, 14.29], [-2.51, 3.85, 14.29], [1.23, 7.64, 15.2], [3.75, 5.4, 15.2], [1.86, 5.86, 16.14], [-0.66, 1.96, 16.14], [-0.66, 4.57, 16.96], [1.86, 8.47, 16.96], [-1.29, 2.79, 17.89], [-3.81, 5.03, 17.89], [2.53, 6.46, 18.8], [0.01, 6.58, 18.8], [-2.53, 3.97, 19.27], [-0.01, 3.85, 19.27], [1.29, 7.64, 20.19], [3.81, 5.4, 20.19], [0.6, 5.9, 21.15], [3.07, 7.07, 21.25], [-1.93, 4.44, 21.88], [0.62, 8.57, 21.88], [-1.15, 2.76, 22.88], [-3.68, 5.06, 22.83], [0.34, 1.61, 23.95], [2.94, 6.26, 23.97], [-0.04, 9.41, 24.29], [-2.66, 3.58, 24.32], [1.63, 7.04, 25.32], [4.45, 5.69, 25.43], [2.52, 5.07, 26.08], [-1.06, 2.53, 26.03], [-2.23, 4.75, 38.93], [-0.21, 5.79, 39.14], [-3.24, 6.83, 36.82], [-2.23, 4.74, 36.89], [-2.23, 4.75, 34.66], [0.79, 8.92, 34.66], [-3.26, 6.87, 32.44], [-2.23, 4.75, 32.45], [-2.12, 4.74, 30.24], [-3.26, 6.8, 30.26], [-3.21, 6.71, 28.13], [-2.2, 4.72, 27.9], [0.8, 3.7, 38.93], [2.81, 4.74, 39.14], [-0.21, 5.79, 36.82], [0.79, 3.7, 36.89], [0.79, 3.7, 34.66], [-1.22, 2.66, 34.66], [-0.2, 5.75, 32.44], [0.79, 3.71, 32.45], [0.79, 3.68, 30.21], [-0.18, 5.81, 30.26], [-0.19, 5.99, 28.12], [0.84, 3.63, 27.91], [1.8, 6.83, 38.93], [-1.22, 2.66, 39.14], [0.79, 8.92, 36.82], [1.8, 6.83, 36.89], [1.8, 6.83, 34.66], [-0.21, 5.79, 34.66], [0.79, 8.93, 32.46], [1.8, 6.84, 32.46], [1.84, 6.77, 30.26], [0.8, 8.94, 30.25], [0.77, 8.94, 28.25], [1.78, 6.97, 27.99], [-0.21, 0.58, 38.93], [-3.23, 6.83, 39.14], [-1.22, 2.66, 36.82], [-0.21, 0.57, 36.89], [-0.21, 0.57, 34.66], [2.81, 4.75, 34.66], [-1.2, 2.63, 32.44], [-0.21, 0.56, 32.45], [-0.26, 0.67, 30.24], [-1.23, 2.68, 30.24], [-1.23, 2.71, 28.08], [-0.24, 0.49, 27.94], [-1.22, 7.88, 38.93], [0.8, 8.92, 39.14], [2.81, 4.74, 36.82], [-1.22, 7.87, 36.89], [-1.22, 7.87, 34.66], [-3.24, 6.83, 34.66], [2.8, 4.76, 32.43], [-1.22, 7.87, 32.48], [-1.31, 7.87, 30.31], [2.8, 4.74, 30.23], [2.82, 4.63, 28.09], [-1.22, 7.91, 28.01]], "relaxed_positions_A": [[-0.46, 9.62, 6.94], [2.06, 3.42, 6.94], [-1.35, 8.16, 7.95], [1.17, 4.88, 7.95], [-2.55, 6.41, 8.76], [-0.03, 1.41, 8.76], [2.56, 3.92, 9.37], [0.04, 9.11, 9.37], [1.27, 2.38, 10.21], [-1.25, 5.45, 10.21], [0.63, 0.66, 11.15], [-1.88, 7.16, 11.15], [3.17, 4.57, 11.96], [0.65, 3.25, 11.96], [-1.23, 8.0, 12.91], [1.29, 5.03, 12.91], [-0.01, 6.46, 13.82], [-2.53, 6.58, 13.82], [0.01, 3.97, 14.29], [2.53, 3.85, 14.29], [1.23, 2.42, 15.2], [-1.29, 5.4, 15.2], [-3.18, 5.86, 16.14], [-0.66, 7.18, 16.14], [4.37, 4.57, 16.96], [1.86, 3.25, 16.96], [-1.29, 8.0, 17.89], [1.23, 5.03, 17.89], [-2.51, 6.46, 18.8], [0.01, 1.36, 18.8], [2.51, 3.97, 19.27], [-0.01, 9.06, 19.27], [1.29, 2.42, 20.19], [-1.23, 5.4, 20.19], [0.59, 0.72, 21.19], [-1.92, 7.1, 21.21], [3.2, 4.48, 21.88], [0.6, 3.33, 21.87], [-1.08, 7.9, 22.93], [1.44, 5.03, 22.79], [0.53, 6.75, 23.73], [-2.07, 6.15, 23.81], [-0.1, 4.22, 24.2], [2.4, 3.48, 24.02], [1.13, 3.19, 25.45], [-1.76, 5.08, 25.41], [-3.39, 6.48, 26.04], [-0.04, 5.95, 26.08], [-0.46, 4.41, 6.94], [-2.98, 3.42, 6.94], [-1.35, 2.94, 7.95], [-3.86, 4.88, 7.95], [2.49, 6.41, 8.76], [-0.03, 6.62, 8.76], [-2.48, 3.92, 9.37], [0.04, 3.9, 9.37], [1.27, 7.59, 10.21], [3.79, 5.45, 10.21], [0.63, 5.87, 11.15], [3.15, 7.16, 11.15], [-1.86, 4.57, 11.96], [0.65, 8.46, 11.96], [-1.23, 2.79, 12.91], [-3.75, 5.03, 12.91], [-0.01, 1.24, 13.82], [2.51, 6.58, 13.82], [0.01, 9.19, 14.29], [-2.51, 3.85, 14.29], [1.23, 7.64, 15.2], [3.75, 5.4, 15.2], [1.86, 5.86, 16.14], [-0.66, 1.96, 16.14], [-0.66, 4.57, 16.96], [1.86, 8.47, 16.96], [-1.29, 2.79, 17.89], [-3.81, 5.03, 17.89], [2.53, 6.46, 18.8], [0.01, 6.58, 18.8], [-2.53, 3.97, 19.27], [-0.01, 3.85, 19.27], [1.29, 7.64, 20.19], [3.81, 5.4, 20.19], [0.61, 5.89, 21.14], [3.09, 7.08, 21.23], [-1.9, 4.45, 21.87], [0.64, 8.56, 21.86], [-1.14, 2.75, 22.89], [-3.66, 5.06, 22.83], [0.36, 1.6, 23.93], [2.96, 6.26, 23.98], [-0.05, 9.43, 24.2], [-2.64, 3.58, 24.27], [1.64, 7.04, 25.35], [4.49, 5.67, 25.42], [2.57, 5.02, 26.07], [-1.06, 2.5, 26.02], [-2.2, 4.72, 38.94], [-0.18, 5.76, 39.14], [-3.21, 6.8, 36.83], [-2.2, 4.72, 36.9], [-2.2, 4.72, 34.67], [0.82, 8.89, 34.67], [-3.21, 6.8, 32.44], [-2.2, 4.71, 32.46], [-2.15, 4.74, 30.23], [-3.22, 6.79, 30.27], [-3.18, 6.76, 28.12], [-2.17, 4.7, 27.92], [0.82, 3.68, 38.94], [2.84, 4.72, 39.14], [-0.19, 5.76, 36.83], [0.82, 3.67, 36.9], [0.82, 3.68, 34.67], [-1.19, 2.63, 34.67], [-0.19, 5.77, 32.44], [0.82, 3.68, 32.46], [0.84, 3.64, 30.23], [-0.16, 5.76, 30.27], [-0.21, 5.86, 28.11], [0.84, 3.61, 27.97], [1.83, 6.81, 38.94], [-1.19, 2.63, 39.14], [0.82, 8.89, 36.83], [1.83, 6.8, 36.9], [1.83, 6.8, 34.67], [-0.19, 5.76, 34.67], [0.82, 8.9, 32.45], [1.83, 6.81, 32.47], [1.81, 6.81, 30.25], [0.83, 8.9, 30.23], [0.81, 8.9, 28.16], [1.81, 6.88, 28.03], [-0.18, 0.55, 38.94], [-3.21, 6.8, 39.14], [-1.19, 2.63, 36.83], [-0.19, 0.55, 36.9], [-0.19, 0.55, 34.67], [2.84, 4.72, 34.67], [-1.17, 2.62, 32.44], [-0.19, 0.54, 32.47], [-0.21, 0.54, 30.25], [-1.2, 2.64, 30.25], [-1.18, 2.61, 28.08], [-0.21, 0.5, 27.98], [-1.19, 7.85, 38.94], [0.82, 8.89, 39.14], [2.84, 4.72, 36.83], [-1.19, 7.84, 36.9], [-1.19, 7.85, 34.67], [-3.21, 6.8, 34.67], [2.82, 4.71, 32.45], [-1.19, 7.85, 32.48], [-1.23, 7.84, 30.29], [2.83, 4.71, 30.25], [2.83, 4.63, 28.08], [-1.2, 7.86, 28.02]], "largest_force_eV_per_A": 0.075}, "notes_on_the_results": {"known_limit": "Against measurements of liquid metals on crystals with a gap, this method's works of separation did worse than predicting no change. They are those of ideal, clean faces, and can be many times the measured ones, above all on diamond, SiC and nitrides. ", "warnings": ["The joined cell has rearranged, moving an atom of O in HfO₂ by 1.4 Å, and another search could end elsewhere."]}, "run_times": ["structure search with the learned potential PET-MAD and D3 (156 atoms): 313 s on 16 vCPUs (Intel Xeon).", "r²SCAN+rVV10 potentials and edges of a bulk crystal in our DFT code (24 atoms): 12 s on 16 vCPUs (Intel Xeon).", "HSE06 band edges of a bulk crystal in our DFT code (24 atoms): 25 s on 60 vCPUs (AMD EPYC).", "r²SCAN+rVV10 relaxation of a slab in our DFT code, 3 runs (60 to 156 atoms): 27 to 638 s each on 16 vCPUs (AMD EPYC, Intel Xeon).", "r²SCAN+rVV10 single point of a slab in our DFT code (156 atoms): 274 s on 60 vCPUs (AMD EPYC).", "r²SCAN+rVV10 single point of a slab in our DFT code, 2 runs (60 to 96 atoms): 56 to 176 s each on 16 vCPUs (Intel Xeon)."]}